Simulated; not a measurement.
{"formula": "Cu3SeAt", "space_group": "Cm", "property": "Bader charges", "method": {"name": "r²SCAN+rVV10, with Bader's analysis of the density", "program": "our DFT code", "known_error": "In our tests on over 100 crystals, our DFT code's and VASP's mean charges of an element differed by 0.01 e in the median, and by about 0.3 e at most, in perchlorates, where our DFT code's match a calculation with all the electrons."}, "notes": ["Sites are numbered by element in the order of the structure's list, and are given only where an element's atoms differ by 0.05 e or more.", "A Bader charge is not an oxidation state: in a salt it's usually smaller, and in an alloy it also counts how the atoms share the space.", "Our own script averages the atoms' charges, and gives any maximum of the density on a bond between two like atoms of a non-metal or metalloid to those atoms.", "The values leave out spin–orbit coupling.", "The remaining notes are on the crystal's structure and ground state.", "Nearly all the compounds of At from which the hull is built are copies of like elements' compounds, so a missing competing phase is likelier than usual.", "Spin–orbit coupling, left out unless a result names it, is strong in At. In our r²SCAN tests it raised four astatides' formation energies by 0.2 eV per At atom, lowered KAtF₄'s by as much, and narrowed the astatides' gaps by up to 0.9 eV.", "The ground state's two gaps alone don't show whether spin–orbit coupling has inverted the bands.", "r²SCAN+rVV10 puts Cu's and Ag's filled d levels too high, so such a compound's gap is typically 0.6 to 1.1 eV too narrow, and can close."], "structure": {"cell": {"a": 7.467, "b": 3.963, "c": 7.086, "beta": 92.44}, "sites": [["Cu", "2a", 0, 0, 0], ["Cu", "2a", 0.3149, 0, 0.1015], ["Cu", "2a", 0.6296, 0, 0.2475], ["Se", "2a", 0.6872, 0, 0.9172], ["At", "2a", 0.3467, 0, 0.4748]], "relaxed_in": "r²SCAN+rVV10", "starting_structure": "a guess, made by putting other elements into another crystal's structure, with its cell estimated from like compounds, by learned potentials and a fit to DFT's volumes"}, "values": {"mean_charges_e": {"Cu": 0.27, "Se": -0.58, "At": -0.23}, "charges_of_unlike_sites_e": {"Cu1": 0.3, "Cu2": 0.22, "Cu3": 0.29}, "mean_basin_volumes_Å3": {"Cu": 13.3, "Se": 25.1, "At": 39.6}}, "ground_state": {"method": "r²SCAN+rVV10", "program": "our DFT code", "energy_above_hull_meV_per_atom": 37, "magnetic_order": "none"}, "notes_on_the_results": {"notes": ["The remaining notes are on the crystal's structure and ground state.", "The crystal's relaxation began in space group P1 with 5 atoms in the primitive cell, and ended within 0.03 Å of the higher symmetry of space group Cm."]}, "run_times": {"this_property": ["Our DFT code, r²SCAN+rVV10 single point with Bader charges (5 atoms, 432 k-points): 38 s on 16 vCPUs (Intel Xeon)."]}}